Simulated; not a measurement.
{"what": "One Ne atom of 25 eV hits a free monolayer of h-BN, along the normal, as an ion from a plasma would", "aimed_at": "a point 0.1 Å from the highest B atom", "series": "Other records change one of the energy, the projectile, the angle, the aim and the surface.", "method": "Born–Oppenheimer dynamics on r²SCAN forces from plane-wave PAW DFT in VASP, at a cutoff of 400 eV, with the PAW files B_GW, N_GW_new and Ne_GW, the Γ point, Gaussian smearing of 0.08 eV and no dipole correction. Our script moved the atoms by velocity Verlet, with a varying time step. The slab was relaxed in r²SCAN, to forces of 0.01 eV/Å, and starts at rest, with no thermal or zero-point motion. The Ne arrives as a neutral atom with 25 eV far from the surface, and stands for an ion that has been neutralised on its way in. Atoms over 8.1 Å to the side of the first contact have a weak friction, which takes up what would have spread sideways, unless the projectile has touched them or they're off their sites. Spin-polarised states are tried as atoms come loose. They're also tried every 70 steps while a bond is broken. From 120 fs on, up to 32 more trials come every four steps while a recoil of B, C, N, O, S, Se, Mo or W that has been torn from its bonds has no moment, or has come back with a high spin (when a lower one is tried), and up to 20 of them every ten steps while a bond is broken and there's no spin. A torn recoil counts as loose. If a trial's state is lower, and the atom or group that gains the moment is loose, that gets the difference back as motion, having been pulled back by too high a state. Otherwise the difference is lost. Whatever comes clear of the slab is taken out of the cell, and its energy is corrected for the rest of its way by calculating it and the slab apart. The run ends 60 fs after the last atom had 1 eV or was on its way out, or at a limit of time or steps. It goes on for up to 510 fs after the hardest collision while a halogen, or a projectile heavier than He, is driven in and most of the energy is potential, since it may then rebound. If a bond has changed, or the slab has gained or lost an atom, it's then relaxed with its back held, which is a sudden quench.", "surface": "The sheet has the bulk crystal's lattice, and hangs free. The cell is B₇₅N₇₅, over 406 Å², and 0.0 Å thick.", "known_errors": "This is one trajectory, and no yield or mean. The first collision changes smoothly with the aim and the energy, but what leaves and what damage stays can change wholly with a shift of a few tenths of an Å, as a real surface's vibrations would bring. The surface is undamaged, where one under a plasma is soon disordered. The electrons stay in their ground state, so an ion's neutralisation energy and any heating of the electrons are left out. Along the part of its path that lies no more than 1 Å outside the slab, Lindhard and Scharff's formula puts the projectile's loss to them at 0.1 eV (under 1% of its energy), which is only a rough guide for so slow an atom, and ignores the slab's gap, which should lessen it. The usual cells' sizes and frictions were tested with the learned potential NEP89 and a ZBL repulsion, on 780 impacts of Ar at 25 to 75 eV on 13 surfaces, against cells of about 800 to 1,500 atoms, which for the amorphous ones were wider but no deeper. The projectile's fate was the same in 97%, and the energy that it kept differed by a mean 0.4% of the impact's. Where either cell lost an atom off its top, both lost as many in about 70%. The counts of broken bonds differed by 28% of their mean. The sheet has no substrate, which would stiffen it, and could catch or send back what passes through. This sort of impact hasn't been checked against measurements.", "depths": "Depths count down from the host's top, which is the highest atom of its own elements in the slab at rest, outside any loose molecule, and are negative above that. Bonds are judged by distance.", "first_atoms_near_the_line_of_flight_in_r²SCAN": [{"atom": "B", "depth_Å": 0.0, "off_the_line_by_Å": 0.1, "bonded_to": "3 N", "its_shortest_bond_Å": 1.44, "Bader_charge_e": 2.22}, {"atom": "N", "depth_Å": 0.0, "off_the_line_by_Å": 1.38, "bonded_to": "3 B", "its_shortest_bond_Å": 1.44, "Bader_charge_e": -2.21}, {"atom": "N", "depth_Å": 0.0, "off_the_line_by_Å": 1.41, "bonded_to": "3 B", "its_shortest_bond_Å": 1.44, "Bader_charge_e": -2.22}, {"atom": "N", "depth_Å": 0.0, "off_the_line_by_Å": 1.54, "bonded_to": "3 B", "its_shortest_bond_Å": 1.44, "Bader_charge_e": -2.22}], "outcome_in_r²SCAN": "The Ne is reflected, and keeps 1.72 eV (6.9% of its energy). Nothing else leaves within 185 fs. No bond is left broken or new.", "the_trajectory_in_r²SCAN": {"fs": 185, "steps": 105, "the_projectile's_greatest_depth_Å": -0.73, "its_closest_approaches_Å": {"B": 1.05, "N": 1.71}, "what_came_clear": [{"what": "Ne", "through": "the top", "clear_after_fs": 61, "kinetic_energy_far_away_eV": 1.72, "degrees_from_the_normal": 4, "turned_by_degrees": 176, "cost_of_the_rest_of_its_way_when_taken_out_eV": 0.03}], "greatest_kinetic_energy_of_one_of_the_slab's_atoms_eV": {"B": {"in_the_trajectory": 8.71, "from_a_head-on_collision_of_two_free_atoms": 22.71}, "N": {"in_the_trajectory": 3.18, "from_a_head-on_collision_of_two_free_atoms": 24.18}}, "where_the_energy_is_at_the_end_eV": {"the_motion_of_all_that_left": 1.72, "the_motion_of_all_that_stayed": 10.1, "potential_energy": 11.66, "taken_up_by_friction": 1.61, "lost_by_the_total's_error": -0.1}, "some_steps": {"columns": ["fs", "the projectile's depth, Å", "its kinetic energy, eV", "its nearest atom, Å", "the slab's kinetic energy, eV", "the potential energy, eV"], "rows": [[0.8, -3.02, 25.0, "B 3.02", 0.0, 0.0], [5.0, -2.37, 24.82, "B 2.37", 0.0, 0.15], [9.3, -1.73, 23.21, "B 1.74", 0.01, 1.7], [14.5, -1.02, 11.98, "B 1.11", 1.29, 11.66], [16.4, -0.85, 4.63, "B 1.05", 5.09, 15.29], [34.2, -1.09, 1.56, "N 2.59", 11.78, 11.61], [49.7, -1.72, 1.76, "B 3.13", 9.07, 14.13], [89.8, null, null, null, 10.17, 12.94], [172.7, null, null, null, 12.35, 9.77]]}}, "the_hardest_collision": {"about": "The step with the greatest force on the projectile, before anything had left. Its potential energy counts from the slab at rest and the projectile far away, and is a single point in each method on r²SCAN's structures.", "fs": 16.4, "depth_Å": -0.85, "nearest_atom": "B", "distance_Å": 1.05, "r²SCAN_force_eV_per_Å": 47.8, "the_projectile's_kinetic_energy_eV": 4.63, "potential_energy_eV": {"r²SCAN": 15.29, "r²SCAN+rVV10": 15.21, "PBEsol": 14.81, "RPBE": 15.87}, "the_methods'_spread": "1.06 eV, which is 4% of the impact's energy"}, "starting_structure": {"about": "36 atoms at and beneath the first contact, relaxed in r²SCAN. All places are in Cartesian Å, with x and y from the aim, and z from the host's top. The line of flight crosses x = y = 0 at z = 0.00.", "cell": [[18.754, -10.828, 0.0], [0.0, 21.655, 0.0], [0.0, 0.0, 14.0]], "r²SCAN_gap_on_these_k-points_eV": 5.44, "atoms": ["B -0.09 -0.03 0.00", "N 1.16 -0.76 0.00", "N -0.09 1.41 0.00", "N -1.34 -0.76 0.00", "B 2.41 -0.03 0.00", "B 1.16 2.13 0.00", "B 1.16 -2.20 0.00", "B -1.34 2.13 0.00", "B -1.34 -2.20 0.00", "B -2.59 -0.03 0.00", "N 2.41 1.41 0.00", "N -0.09 -2.92 0.00", "N -2.59 1.41 0.00", "N 3.66 -0.76 0.00", "N 1.16 3.58 0.00", "N 2.41 -2.92 0.00", "N -1.34 3.58 0.00", "N -2.59 -2.92 0.00", "N -3.84 -0.76 0.00", "B 3.66 2.13 0.00", "B 3.66 -2.20 0.00", "B -0.09 4.30 0.00", "B -0.09 -4.36 0.00", "B -3.84 2.13 0.00", "B -3.84 -2.20 0.00", "B 4.91 -0.03 0.00", "B 2.41 4.30 0.00", "B 2.41 -4.36 0.00", "B -2.59 4.30 0.00", "B -2.59 -4.36 0.00", "B -5.10 -0.03 0.00", "N 4.91 1.41 0.00", "N 3.66 3.58 0.00", "N 1.16 -5.09 0.00", "N -3.84 3.58 0.00", "N -1.34 -5.09 0.00"]}, "run_times": ["r²SCAN relaxation in VASP (150 atoms): 1,069 s on 32 vCPUs (AMD EPYC).", "single points of a free atom or molecule in VASP, in several spin states (r²SCAN) (1 atoms): 35 s on 16 vCPUs (AMD EPYC).", "a leg of a r²SCAN trajectory in VASP, 2 runs (151 atoms): 3,706 to 7,328 s each on 32 vCPUs (Intel Xeon).", "single points in VASP (r²SCAN, r²SCAN+rVV10, PBEsol, RPBE), 2 runs (150 to 151 atoms): 364 to 575 s each on 32 vCPUs (AMD EPYC, Intel Xeon).", "single points of a free atom or molecule in VASP, in several spin states (r²SCAN, r²SCAN+rVV10, PBEsol, RPBE) (1 atoms): 72 s on 16 vCPUs (AMD EPYC).", "r²SCAN single point in VASP, with Bader's charges by critic2 (150 atoms): 297 s on 32 vCPUs (Intel Xeon)."]}